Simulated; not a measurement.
{"material": "Aem2 Ta₃S₂(010) on I4₁/amd Mg₂NF(101)", "family": "metals on semiconductors and insulators", "design": {"substrate": "Mg2NF", "film": "Ta3S2", "fit": 1}, "method": "One abrupt interface between two stoichiometric slabs in vacuum, at 0 K, with the film strained to the substrate. Indices are on the axes of each space group's standard setting. Each crystal was relaxed beforehand in r²SCAN+rVV10 in VASP. The learned potential PET-MAD ranked its faces and endings, and with D3 chose the arrangement, and but for magnetic metals and some other magnets set the film's thinning and inner displacements and each slab's far face, which DFT holds as they are. r²SCAN+rVV10 in our DFT code (PAW, 480 eV, dipole correction) relaxed up to 6 Å on each side of the interface, and the same atoms of each slab alone, for up to three pairs of endings. The values are those of the pair with the highest work of separation less the cost of its two cuts, which is the potential's less what the bare slabs gain in DFT. Band edges are those of the unstrained bulk crystals in HSE06, plus any spin–orbit shift from r²SCAN in VASP, lined up by the atoms' potentials in each slab's middle, and followed to the interface along any field there.", "check_against_measurements": {"summary": "The barriers were compared with published measurements on 249 pairs, whatever face was measured and with a pair's two barriers related by its measured gap, and were 0.45 eV off for electrons and 0.53 for holes (root mean square), with the largest misses on wide gaps. Their differences between two substrates under one metal beat predicting none, though for electrons only narrowly without the gaps of over 5 eV, but those between two metals on one substrate didn't: they were 0.44 eV off against 0.38, though 70% of those measured at 0.2 eV or more had the right sign. The works were compared with those of 62 pairs, mostly from liquid drops on ceramics or glass and then raised by 28% (the median by which the solid metals' calculated surface energies exceed their liquids' measured surface tensions), and were 0.76 J/m² too high on average, most of all on nitrides, SiC and diamond, and their differences were worse than predicting none (1.04 against 0.54 J/m²). The dipole is unchecked. Where two metals' barriers were calculated to differ by 0.65 eV or more, the measured difference was typically a third of that, so a ranking of metals is the calculation's, and may not hold in real contacts. The 25 electron barriers that were calculated at 0.6 eV or less, with 1.5 eV or more for holes, were 0.5 eV too low on average. About a fifth of the library was added after this comparison: most of its magnets, ordered alloys and semimetals, every crystal of over 24 atoms, and those with Pr, Nd or a noble gas. Eleven electron barriers with those metals, seven of them Cr's, were then 0.77 eV off, or 0.43 without Cr on BN, which was 2.2 eV too low. Three more were stopped unfinished.", "properties": {"electron barrier": {"bar": "missed, with an error in a change of substrate of 0.63 eV, against a bar of 0.40 and 1.31 for predicting no change", "least_change_taken_as_resolved": "0.65 eV"}, "hole barrier": {"bar": "missed, with an error in a change of substrate of 0.80 eV, against a bar of 0.40 and 1.71 for predicting no change", "least_change_taken_as_resolved": "0.8 eV"}}, "failed": {"a barrier's change between two metals on one substrate": "an error of 0.44 eV, against a bar of 0.40 and 0.38 for predicting no change", "work of separation": "an error in a change of 1.04 J/m², against a bar of 0.45 and 0.54 for predicting no change"}}, "known_limit": "Against measurements of liquid metals on crystals with a gap, this method's works of separation did worse than predicting no change. They are those of ideal, clean faces, and can be many times the measured ones, above all on diamond, SiC and nitrides. Our DFT code often warns that a k-mesh, which is shifted off Γ, lacks the crystal's symmetry. For 107 bulk crystals with that warning, the HSE06 gaps were within 0.1 eV of VASP's. Its effect on the slabs is untested.", "warnings": ["Nothing tests how far the two crystals would react in time, or whether this interface could be grown. Other faces, endings or oxygen contents can give very different values."], "substrate": {"formula": "Mg2NF", "space_group": "I4_1/amd", "lattice_lengths_A": [4.156, 4.156, 9.986], "face": "(101)", "cells_in_the_ending": 1, "outer_planes_before_relaxing": "MgF, MgN at 1.0 Å, MgN at 1.8 Å, MgF at 2.8 Å", "on_the_relaxed_bare_face": "each element's outermost atom lies at a depth of 0.0 Å for F, 0.3 Å for Mg and 1.1 Å for N", "hse06_gap_eV": 3.67, "r2scan_rvv10_gap_without_spin_orbit_coupling_eV": 2.93, "spin_orbit_coupling_included": false, "bare_ionisation_energy_eV": 4.45, "bare_electron_affinity_eV": 0.77}, "film": {"formula": "Ta3S2", "space_group": "Aem2", "lattice_lengths_A": [7.476, 17.226, 5.619], "face": "(010)", "cells_in_the_ending": 1, "outer_planes_before_relaxing": "S₂, Ta₂S₂ at 1.2 Å, Ta₂ at 2.2 Å", "on_the_relaxed_bare_face": "each element's outermost atom lies at a depth of 0.0 Å for S and 1.3 Å for Ta", "note": "The lattice lengths are the unstrained crystal's, and the bare levels the strained film's.", "bare_work_function_eV": 4.95}, "fit": "2 cells of Ta₃S₂(010) on 4 of Mg₂NF(101), with [001] along [11-1], in 89.9 Å² and 240 atoms; the film is strained by +4.1% and +2.8% in the plane and −2.0% along its normal", "values": {"electron_barrier_eV": 2.98, "hole_barrier_eV": 0.69, "work_of_separation_J_per_m2": 0.4, "shortest_distance_across_A": 2.61, "interface_dipole_eV": 1.2}, "standard_errors": {}, "definitions": {"electron_barrier_eV": "The substrate's conduction edge less the Fermi level.", "hole_barrier_eV": "The Fermi level less the substrate's valence edge.", "work_of_separation_J_per_m2": "The energy to part the interface into two relaxed slabs, with the film still strained.", "shortest_distance_across_A": "The shortest distance between an atom of the substrate and one of the film.", "interface_dipole_eV": "How far joining raises the film's levels against the substrate's, from where a common vacuum level puts them."}, "search": ["the learned potential PET-MAD, with D3's dispersion, relaxed 32 placings, and has a work of separation of 0.58 J/m² for this one", "Mg₂NF ends, before relaxing and in one cell of its face, in MgF, MgN at 1.0 Å, MgN at 1.8 Å, MgF at 2.8 Å", "Ta₃S₂ ends, before relaxing and in one cell of its face, in S₂, Ta₂S₂ at 1.2 Å, Ta₂ at 2.2 Å"], "other_endings": [], "bonding": "shortest distance across 2.61 Å (S–Mg, the film's atom first); contacts within 1.17 times their covalent radii and 0.7 Å of both atoms' shortest: S–Mg 3.3 per nm² at 2.61–2.76 Å", "structure": {"cell_A": [[-2.078, 5.408, 0.0], [-14.546, -5.408, 0.0], [0.0, 0.0, 50.4]], "symbols": "F Mg N Mg Mg N Mg F F Mg N Mg Mg N Mg F F Mg N Mg Mg N Mg F F Mg N Mg Mg N Mg F F Mg N Mg Mg N Mg F F Mg N Mg Mg N Mg F F Mg N Mg Mg N Mg F F Mg N Mg Mg N Mg F F Mg N Mg Mg N Mg F F Mg N Mg Mg N Mg F F Mg N Mg Mg N Mg F F Mg N Mg Mg N Mg F F Mg N Mg Mg N Mg F F Mg N Mg Mg N Mg F F Mg N Mg Mg N Mg F F Mg N Mg Mg N Mg F F Mg N Mg Mg N Mg F F Mg N Mg Mg N Mg F F Mg N Mg Mg N Mg F F Mg N Mg Mg N Mg F S S Ta Ta S S Ta Ta Ta Ta Ta Ta Ta Ta S S Ta Ta S S S S Ta Ta S S Ta Ta Ta Ta Ta Ta Ta Ta S S Ta Ta S S S S Ta Ta S S Ta Ta Ta Ta Ta Ta Ta Ta S S Ta Ta S S S S Ta Ta S S Ta Ta Ta Ta Ta Ta Ta Ta S S Ta Ta S S", "substrate_atoms": 160, "positions_from_the_learned_potential_A": [[-10.4, 0.21, 7.27], [-8.32, -0.01, 7.55], [-8.32, -1.84, 8.33], [-6.24, -2.11, 8.41], [-10.39, 1.61, 8.95], [-8.32, 1.27, 9.17], [-8.31, -0.7, 10.1], [-6.24, -1.06, 10.24], [-10.39, 2.09, 11.14], [-8.31, 1.78, 11.26], [-8.31, -0.18, 12.12], [-6.24, -0.52, 12.26], [-8.31, -2.15, 12.92], [-8.31, 2.92, 13.07], [-8.31, 0.96, 13.88], [-10.39, 0.62, 14.03], [-8.31, -1.69, 14.98], [-6.23, -2.03, 15.13], [-8.31, 1.42, 15.94], [-10.39, 1.08, 16.09], [-8.31, -0.55, 16.76], [-6.23, -0.89, 16.9], [-8.31, 2.56, 17.72], [-10.39, 2.21, 17.86], [-8.31, -0.09, 18.82], [-6.23, -0.43, 18.96], [-8.31, 3.01, 19.78], [-8.31, -2.74, 19.92], [-8.31, 1.04, 20.61], [-10.39, 0.71, 20.73], [-6.23, -1.27, 21.61], [-8.31, -1.56, 21.68], [-8.3, 1.62, 22.59], [-10.37, 1.22, 22.79], [-6.22, -0.74, 23.67], [-8.29, -1.09, 23.92], [-8.29, 2.61, 24.56], [-8.31, -3.05, 24.54], [-10.38, 0.51, 25.36], [-12.46, 0.34, 25.52], [-6.24, 0.21, 7.27], [-4.16, -0.01, 7.55], [-6.24, 3.57, 8.33], [-4.16, 3.29, 8.41], [-6.24, 1.61, 8.95], [-4.16, 1.27, 9.17], [-4.16, -0.7, 10.1], [-4.16, 4.35, 10.24], [-6.24, 2.09, 11.14], [-4.16, 1.78, 11.26], [-4.16, -0.18, 12.12], [-2.08, -0.52, 12.26], [-6.23, 3.26, 12.92], [-4.16, 2.92, 13.07], [-4.16, 0.96, 13.88], [-6.23, 0.62, 14.03], [-6.23, 3.72, 14.98], [-4.16, 3.38, 15.13], [-4.16, 1.42, 15.94], [-6.23, 1.08, 16.09], [-4.16, -0.55, 16.76], [-4.16, 4.52, 16.9], [-4.16, 2.56, 17.72], [-6.23, 2.21, 17.86], [-4.16, -0.09, 18.82], [-2.08, -0.43, 18.96], [-4.16, 3.01, 19.78], [-6.23, 2.67, 19.92], [-4.16, 1.04, 20.59], [-6.24, 0.7, 20.72], [-4.17, 4.16, 21.59], [-4.16, -1.54, 21.65], [-4.17, 1.64, 22.54], [-6.24, 1.22, 22.76], [-2.12, -0.69, 23.63], [-4.17, -1.08, 23.89], [-4.16, 2.72, 24.41], [-6.19, 2.38, 24.5], [-6.16, 0.56, 25.31], [-8.21, 0.45, 25.36], [-2.08, 0.21, 7.27], [-2.08, 5.4, 7.55], [-2.08, 3.57, 8.33], [-14.55, -2.11, 8.41], [-2.08, 1.61, 8.95], [-14.55, -4.14, 9.17], [-2.08, 4.71, 10.1], [-14.55, -1.06, 10.24], [-2.08, 2.09, 11.14], [-14.55, -3.62, 11.26], [-2.08, 5.23, 12.12], [-14.55, -0.52, 12.26], [-2.08, 3.26, 12.92], [-14.55, -2.49, 13.07], [-14.55, -4.45, 13.88], [-2.08, 0.62, 14.03], [-2.08, 3.72, 14.98], [-14.55, -2.03, 15.13], [-14.55, -3.99, 15.94], [-2.08, 1.08, 16.09], [-2.08, 4.86, 16.76], [-14.55, -0.89, 16.9], [-14.55, -2.85, 17.72], [-2.08, 2.21, 17.86], [-2.08, 5.32, 18.82], [-14.55, -0.43, 18.96], [-14.55, -2.4, 19.78], [-2.08, 2.67, 19.92], [-14.54, -4.37, 20.6], [-2.08, 0.72, 20.71], [-14.53, -1.25, 21.6], [-2.08, 3.92, 21.64], [-14.55, -3.78, 22.56], [-2.1, 1.25, 22.72], [-14.54, -0.72, 23.66], [-2.09, 4.4, 23.85], [-14.56, -2.78, 24.44], [-2.12, 2.44, 24.42], [-2.14, 0.62, 25.27], [-4.16, 0.28, 25.52], [-14.55, 0.21, 7.27], [-12.47, -0.01, 7.55], [-12.47, -1.84, 8.33], [-10.39, -2.11, 8.41], [-12.47, -3.8, 8.95], [-12.47, 1.27, 9.17], [-12.47, -0.7, 10.1], [-10.39, -1.06, 10.24], [-12.47, -3.31, 11.14], [-10.39, -3.62, 11.26], [-12.47, -0.18, 12.12], [-10.39, -0.52, 12.26], [-12.47, -2.15, 12.92], [-10.39, -2.49, 13.07], [-12.47, 0.96, 13.88], [-14.55, 0.62, 14.03], [-12.47, -1.69, 14.98], [-10.39, -2.03, 15.13], [-12.47, 1.42, 15.94], [-12.47, -4.33, 16.09], [-12.47, -0.55, 16.76], [-10.39, -0.89, 16.9], [-10.39, -2.85, 17.72], [-12.47, -3.19, 17.86], [-12.47, -0.09, 18.82], [-10.39, -0.43, 18.96], [-10.39, -2.4, 19.78], [-12.47, -2.74, 19.92], [-12.46, 1.04, 20.61], [-14.54, 0.71, 20.72], [-10.39, -1.26, 21.61], [-12.46, -1.54, 21.66], [-10.37, -3.79, 22.59], [-12.45, -4.17, 22.77], [-10.37, -0.73, 23.68], [-12.46, -1.07, 23.94], [-10.38, -2.75, 24.49], [-12.46, -3.02, 24.51], [-14.54, 0.56, 25.34], [-14.64, -4.85, 25.2], [-3.23, 4.51, 43.13], [-7.27, -0.08, 43.13], [-2.1, 2.73, 41.87], [-6.92, -2.14, 41.86], [-4.07, 1.2, 41.89], [-6.51, 3.4, 41.88], [-2.38, -0.46, 40.99], [-6.65, 1.06, 40.98], [-1.93, 4.32, 39.53], [-8.13, -1.07, 39.54], [-3.84, 2.02, 39.59], [-5.17, -1.55, 39.58], [-6.64, 1.12, 38.18], [-2.43, -0.41, 38.18], [-6.49, 3.46, 37.31], [-4.15, 1.2, 37.33], [-6.92, -2.1, 37.18], [-2.16, 2.72, 37.18], [-7.2, 0.08, 36.05], [-3.41, 4.55, 36.05], [-2.37, 1.85, 34.67], [-8.23, 2.78, 34.67], [-1.12, 0.01, 33.54], [-7.96, 0.6, 33.55], [-5.19, 3.91, 33.39], [-5.45, 0.76, 33.41], [-3.46, 2.29, 32.54], [-5.61, -1.59, 32.55], [-0.89, 1.6, 31.21], [-9.18, 1.65, 31.17], [-2.81, -0.69, 31.12], [-6.19, 1.15, 31.11], [-5.61, -1.62, 29.73], [-3.43, 2.24, 29.73], [-5.49, 0.72, 28.77], [-5.08, 3.92, 28.8], [-8.0, 0.62, 28.85], [-1.02, 0.02, 28.88], [-8.35, 2.71, 27.56], [-2.16, 1.78, 27.61], [-10.5, 1.8, 43.13], [-14.55, -2.78, 43.13], [-9.38, 0.02, 41.87], [-14.19, -4.85, 41.86], [-11.34, -1.5, 41.89], [-13.78, 0.7, 41.88], [-9.66, -3.16, 40.99], [-13.93, -1.65, 40.98], [-9.21, 1.61, 39.53], [-0.86, 1.63, 39.54], [-11.12, -0.68, 39.59], [-12.44, -4.25, 39.58], [-13.92, -1.59, 38.18], [-9.7, -3.12, 38.18], [-13.76, 0.76, 37.31], [-11.42, -1.5, 37.33], [-14.2, -4.8, 37.18], [-9.44, 0.01, 37.18], [-14.47, -2.63, 36.05], [-10.68, 1.85, 36.05], [-9.64, -0.86, 34.67], [-15.5, 0.07, 34.67], [-8.39, -2.69, 33.54], [-15.23, -2.11, 33.55], [-12.46, 1.21, 33.39], [-12.72, -1.94, 33.41], [-10.74, -0.41, 32.54], [-12.88, -4.29, 32.55], [-8.18, -1.06, 31.18], [-1.88, 4.33, 31.19], [-10.09, -3.38, 31.12], [-13.46, -1.54, 31.14], [-12.85, -4.35, 29.76], [-10.75, -0.43, 29.76], [-12.72, -2.0, 28.84], [-12.4, 1.23, 28.81], [-15.18, -2.19, 28.89], [-8.38, -2.63, 28.84], [-15.48, -0.13, 27.63], [-9.58, -0.86, 27.59]], "relaxed_positions_A": [[-10.4, 0.21, 7.27], [-8.32, -0.01, 7.55], [-8.32, -1.84, 8.33], [-6.24, -2.11, 8.41], [-10.39, 1.61, 8.95], [-8.32, 1.27, 9.17], [-8.31, -0.7, 10.1], [-6.24, -1.06, 10.24], [-10.39, 2.09, 11.14], [-8.31, 1.78, 11.26], [-8.31, -0.18, 12.12], [-6.24, -0.52, 12.26], [-8.31, -2.15, 12.92], [-8.31, 2.92, 13.07], [-8.31, 0.96, 13.88], [-10.39, 0.62, 14.03], [-8.31, -1.69, 14.98], [-6.23, -2.03, 15.13], [-8.31, 1.42, 15.94], [-10.39, 1.08, 16.09], [-8.31, -0.55, 16.76], [-6.23, -0.89, 16.9], [-8.31, 2.56, 17.72], [-10.39, 2.21, 17.86], [-8.31, -0.09, 18.82], [-6.23, -0.43, 18.96], [-8.31, 3.01, 19.78], [-8.31, -2.74, 19.92], [-8.32, 1.04, 20.6], [-10.39, 0.7, 20.75], [-6.24, -1.28, 21.6], [-8.31, -1.63, 21.75], [-8.32, 1.61, 22.63], [-10.38, 1.23, 22.79], [-6.22, -0.75, 23.68], [-8.29, -1.09, 23.93], [-8.29, 2.6, 24.56], [-8.31, -3.06, 24.61], [-10.4, 0.48, 25.39], [-12.47, 0.3, 25.57], [-6.24, 0.21, 7.27], [-4.16, -0.01, 7.55], [-6.24, 3.57, 8.33], [-4.16, 3.29, 8.41], [-6.24, 1.61, 8.95], [-4.16, 1.27, 9.17], [-4.16, -0.7, 10.1], [-4.16, 4.35, 10.24], [-6.24, 2.09, 11.14], [-4.16, 1.78, 11.26], [-4.16, -0.18, 12.12], [-2.08, -0.52, 12.26], [-6.23, 3.26, 12.92], [-4.16, 2.92, 13.07], [-4.16, 0.96, 13.88], [-6.23, 0.62, 14.03], [-6.23, 3.72, 14.98], [-4.16, 3.38, 15.13], [-4.16, 1.42, 15.94], [-6.23, 1.08, 16.09], [-4.16, -0.55, 16.76], [-4.16, 4.52, 16.9], [-4.16, 2.56, 17.72], [-6.23, 2.21, 17.86], [-4.16, -0.09, 18.82], [-2.08, -0.43, 18.96], [-4.16, 3.01, 19.78], [-6.23, 2.67, 19.92], [-4.16, 1.04, 20.58], [-6.24, 0.7, 20.73], [-4.17, 4.16, 21.58], [-4.17, -1.58, 21.69], [-4.18, 1.64, 22.56], [-6.24, 1.23, 22.74], [-2.12, -0.68, 23.63], [-4.17, -1.08, 23.88], [-4.16, 2.73, 24.39], [-6.19, 2.37, 24.5], [-6.15, 0.54, 25.3], [-8.19, 0.42, 25.44], [-2.08, 0.21, 7.27], [-2.08, 5.4, 7.55], [-2.08, 3.57, 8.33], [-14.55, -2.11, 8.41], [-2.08, 1.61, 8.95], [-14.55, -4.14, 9.17], [-2.08, 4.71, 10.1], [-14.55, -1.06, 10.24], [-2.08, 2.09, 11.14], [-14.55, -3.62, 11.26], [-2.08, 5.23, 12.12], [-14.55, -0.52, 12.26], [-2.08, 3.26, 12.92], [-14.55, -2.49, 13.07], [-14.55, -4.45, 13.88], [-2.08, 0.62, 14.03], [-2.08, 3.72, 14.98], [-14.55, -2.03, 15.13], [-14.55, -3.99, 15.94], [-2.08, 1.08, 16.09], [-2.08, 4.86, 16.76], [-14.55, -0.89, 16.9], [-14.55, -2.85, 17.72], [-2.08, 2.21, 17.86], [-2.08, 5.32, 18.82], [-14.55, -0.43, 18.96], [-14.55, -2.4, 19.78], [-2.08, 2.67, 19.92], [-14.54, -4.38, 20.59], [-2.08, 0.71, 20.72], [-14.53, -1.26, 21.6], [-2.08, 3.91, 21.67], [-14.54, -3.81, 22.59], [-2.1, 1.27, 22.71], [-14.54, -0.72, 23.68], [-2.09, 4.41, 23.83], [-14.57, -2.8, 24.44], [-2.13, 2.44, 24.43], [-2.16, 0.62, 25.27], [-4.16, 0.24, 25.57], [-14.55, 0.21, 7.27], [-12.47, -0.01, 7.55], [-12.47, -1.84, 8.33], [-10.39, -2.11, 8.41], [-12.47, -3.8, 8.95], [-12.47, 1.27, 9.17], [-12.47, -0.7, 10.1], [-10.39, -1.06, 10.24], [-12.47, -3.31, 11.14], [-10.39, -3.62, 11.26], [-12.47, -0.18, 12.12], [-10.39, -0.52, 12.26], [-12.47, -2.15, 12.92], [-10.39, -2.49, 13.07], [-12.47, 0.96, 13.88], [-14.55, 0.62, 14.03], [-12.47, -1.69, 14.98], [-10.39, -2.03, 15.13], [-12.47, 1.42, 15.94], [-12.47, -4.33, 16.09], [-12.47, -0.55, 16.76], [-10.39, -0.89, 16.9], [-10.39, -2.85, 17.72], [-12.47, -3.19, 17.86], [-12.47, -0.09, 18.82], [-10.39, -0.43, 18.96], [-10.39, -2.4, 19.78], [-12.47, -2.74, 19.92], [-12.46, 1.04, 20.6], [-14.54, 0.71, 20.74], [-10.39, -1.27, 21.61], [-12.46, -1.59, 21.72], [-10.37, -3.79, 22.62], [-12.45, -4.16, 22.76], [-10.37, -0.74, 23.7], [-12.47, -1.07, 23.94], [-10.39, -2.76, 24.5], [-12.46, -3.03, 24.54], [-14.54, 0.54, 25.35], [-14.66, -4.88, 25.26], [-3.22, 4.49, 43.23], [-7.26, -0.1, 43.23], [-2.1, 2.71, 41.97], [-6.91, -2.16, 41.97], [-4.06, 1.18, 41.99], [-6.5, 3.38, 41.98], [-2.38, -0.48, 41.1], [-6.65, 1.04, 41.09], [-1.93, 4.3, 39.64], [-8.12, -1.09, 39.64], [-3.83, 2.0, 39.7], [-5.16, -1.57, 39.69], [-6.64, 1.1, 38.28], [-2.42, -0.43, 38.28], [-6.48, 3.44, 37.42], [-4.14, 1.18, 37.43], [-6.92, -2.12, 37.28], [-2.16, 2.7, 37.28], [-7.19, 0.06, 36.15], [-3.4, 4.53, 36.16], [-2.36, 1.82, 34.77], [-8.22, 2.75, 34.78], [-1.11, -0.01, 33.64], [-7.95, 0.58, 33.65], [-5.18, 3.89, 33.49], [-5.44, 0.74, 33.51], [-3.45, 2.27, 32.65], [-5.6, -1.61, 32.65], [-0.91, 1.61, 31.28], [-9.17, 1.66, 31.25], [-2.74, -0.75, 31.22], [-6.2, 1.1, 31.21], [-5.64, -1.65, 29.8], [-3.4, 2.23, 29.79], [-5.46, 0.7, 28.87], [-5.1, 3.89, 28.89], [-7.96, 0.57, 28.89], [-1.02, -0.05, 28.93], [-8.31, 2.69, 27.63], [-2.17, 1.73, 27.67], [-10.49, 1.78, 43.23], [-14.54, -2.8, 43.23], [-9.37, 0.0, 41.97], [-14.18, -4.87, 41.97], [-11.33, -1.52, 41.99], [-13.77, 0.68, 41.98], [-9.65, -3.18, 41.1], [-13.92, -1.67, 41.09], [-9.2, 1.59, 39.64], [-0.85, 1.61, 39.64], [-11.11, -0.7, 39.7], [-12.43, -4.27, 39.69], [-13.91, -1.61, 38.28], [-9.69, -3.14, 38.28], [-13.76, 0.74, 37.42], [-11.42, -1.52, 37.43], [-14.19, -4.82, 37.28], [-9.43, -0.01, 37.28], [-14.46, -2.65, 36.15], [-10.67, 1.83, 36.16], [-9.63, -0.88, 34.77], [-15.5, 0.05, 34.78], [-8.38, -2.71, 33.64], [-15.22, -2.13, 33.65], [-12.46, 1.19, 33.49], [-12.71, -1.96, 33.51], [-10.73, -0.43, 32.65], [-12.87, -4.31, 32.65], [-8.19, -1.07, 31.26], [-1.87, 4.34, 31.27], [-10.03, -3.43, 31.22], [-13.47, -1.63, 31.23], [-12.87, -4.37, 29.82], [-10.7, -0.44, 29.81], [-12.7, -2.02, 28.92], [-12.4, 1.2, 28.9], [-15.16, -2.24, 28.93], [-8.36, -2.68, 28.88], [-15.48, -0.14, 27.7], [-9.56, -0.87, 27.65]], "largest_force_eV_per_A": 0.079}, "run_times": ["structure search with the learned potential PET-MAD and D3 (240 atoms): 486 s on 16 vCPUs (AMD EPYC).", "r²SCAN+rVV10 potentials and edges of a bulk crystal in our DFT code (8 atoms): 4 s on 16 vCPUs (AMD EPYC).", "HSE06 band edges of a bulk crystal in our DFT code (8 atoms): 4 s on 16 vCPUs (AMD EPYC).", "r²SCAN+rVV10 relaxation of a slab in our DFT code, 3 runs (80 to 240 atoms): 193 to 1,285 s each on 16 vCPUs (AMD EPYC, Intel Xeon).", "r²SCAN+rVV10 single point of a slab in our DFT code, 3 runs (80 to 240 atoms): 61 to 794 s each on 16 vCPUs (AMD EPYC, Intel Xeon)."]}